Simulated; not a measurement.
{"formula": "Ti8Cu3Zn", "space_group": "P4/mmm", "property": "magnetic ground state among collinear orders", "method": {"name": "r²SCAN", "program": "dft", "known_error": "On metals with no moment on V to Ni or in an f shell in our tests, it told rightly whether a magnet has a net moment or is an antiferromagnet in 4 of 7, gave moments to 7 of 18 that have no magnetic order, and made weak magnets' moments several times too large. Its competing phases and elements may have used any of our builds. Put on one zero, their energies agreed within 0.13 meV per atom in nine of ten, but about one magnetic run in fifty ended in another state."}, "structure": {"cell": {"a": 2.931, "c": 21.538}, "sites": [["Ti", "2g", 0, 0, 0.1673], ["Ti", "2g", 0, 0, 0.3268], ["Ti", "2h", 0.5, 0.5, 0.0796], ["Ti", "2h", 0.5, 0.5, 0.4154], ["Cu", "1a", 0, 0, 0], ["Cu", "2h", 0.5, 0.5, 0.2476], ["Zn", "1b", 0, 0, 0.5]], "relaxed_in": "r²SCAN", "starting_structure": "a guess, made by putting other elements into another crystal's structure, and relaxing or resizing it with learned potentials"}, "values": {"magnetic_order": "none", "kind_of_order_is_decided_in_this_method": true, "net_moment_μB_per_formula_unit": 0.0}, "ground_state": {"method": "r²SCAN", "program": "dft", "energy_above_hull_meV_per_atom": 1}, "notes_on_the_results": {"notes": ["No lower state came from starting with parallel or opposed spins."]}}